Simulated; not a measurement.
{"material": "F-43m GaSb(110) on Pnma SrTa₂O₆(001)", "family": "junctions of semiconductors and insulators", "design": {"substrate": "SrTa2O6", "film": "GaSb", "fit": 1}, "method": "One abrupt interface between two stoichiometric slabs in vacuum, at 0 K, with the film strained to the substrate. Indices are on the axes of each space group's standard setting. Each crystal was relaxed beforehand in r²SCAN+rVV10 in VASP. The learned potential PET-MAD ranked its faces and endings, and with D3 chose the arrangement, and but for magnetic metals and some other magnets set the film's thinning and inner displacements and each slab's far face, which DFT holds as they are. r²SCAN+rVV10 in our DFT code (PAW, 480 eV, dipole correction) relaxed up to 6 Å on each side of the interface, and the same atoms of each slab alone, for up to three pairs of endings. The values are those of the pair with the highest work of separation less the cost of its two cuts, which is the potential's less what the bare slabs gain in DFT. Band edges are those of the unstrained bulk crystals in HSE06, plus any spin–orbit shift from r²SCAN in VASP, lined up by the atoms' potentials in each slab's middle, and followed to the interface along any field there.", "check_against_measurements": {"summary": "The valence offsets were compared with published measurements on 103 pairs, whatever face was measured, and the conduction offsets on 40, many of them derived from measured gaps. They were 0.91 and 0.93 eV off (root mean square). Half of the valence offsets were within 0.38 eV, but 19 missed by over 1 eV, and the worst by 3.9 eV. Sorted afterwards, those with a face that is said to be made neutral by a partly filled plane, or with a warning of a field, did no better than predicting no change, and those with a gap of over 6 eV were about 1.2 eV off. The work and the dipole are unchecked. About a fifth of the library was added after this comparison: most of its magnets, ordered alloys and semimetals, every crystal of over 24 atoms, and those with Pr, Nd or a noble gas.", "properties": {"valence offset": {"bar": "missed, with a mean error in a change of 0.92 eV, against a bar of 0.35 and 1.76 for predicting no change", "least_change_taken_as_resolved": "0.95 eV"}, "conduction offset": {"bar": "missed, with a mean error in a change of 0.70 eV, against a bar of 0.35 and 1.42 for predicting no change", "least_change_taken_as_resolved": "0.95 eV"}}}, "known_limit": "Our DFT code often warns that a k-mesh, which is shifted off Γ, lacks the crystal's symmetry. For 107 bulk crystals with that warning, the HSE06 gaps were within 0.1 eV of VASP's. Its effect on the slabs is untested.", "warnings": ["Only those faces of SrTa₂O₆ that have small cells were tried, so it may have one of lower energy.", "Nothing tests how far the two crystals would react in time, or whether this interface could be grown. Other faces, endings or oxygen contents can give very different values."], "substrate": {"formula": "SrTa2O6", "space_group": "Pnma", "lattice_lengths_A": [11.004, 7.622, 5.608], "face": "(001)", "cells_in_the_ending": 1, "outer_planes_before_relaxing": "O₂, O₃ at 0.4 Å, SrTa₂O at 1.0 Å, SrTa₂O at 1.4 Å", "on_the_relaxed_bare_face": "each element's outermost atom lies at a depth of 0.0 Å for O, 1.0 Å for Ta and 1.1 Å for Sr", "hse06_gap_eV": 4.8, "r2scan_rvv10_gap_without_spin_orbit_coupling_eV": 3.81, "spin_orbit_coupling_included": true, "bare_ionisation_energy_eV": 7.7, "bare_electron_affinity_eV": 2.9}, "film": {"formula": "GaSb", "space_group": "F-43m", "lattice_lengths_A": [6.11, 6.11, 6.11], "face": "(110)", "cells_in_the_ending": 1, "outer_planes_before_relaxing": "GaSb, GaSb at 2.2 Å", "on_the_relaxed_bare_face": "each element's outermost atom lies at a depth of 0.0 Å for Sb and 0.7 Å for Ga", "note": "The lattice lengths are the unstrained crystal's, and the bare levels the strained film's.", "hse06_gap_eV": 0.61, "r2scan_rvv10_gap_without_spin_orbit_coupling_eV": 0.49, "spin_orbit_coupling_included": true, "bare_ionisation_energy_eV": 4.64, "bare_electron_affinity_eV": 4.03}, "fit": "3 cells of GaSb(110) on 1 of SrTa₂O₆(001), with [1-1-2] along [010], in 83.9 Å² and 192 atoms; the film is strained by +4.0% and +1.9% in the plane and −1.3% along its normal", "values": {"valence_offset_eV": 4.25, "conduction_offset_eV": 0.06, "work_of_separation_J_per_m2": 0.38, "shortest_distance_across_A": 1.95, "interface_dipole_eV": 1.19, "alignment": "between types I and II, as the two conduction edges are nearly level"}, "standard_errors": {}, "definitions": {"valence_offset_eV": "The film's valence edge less the substrate's.", "conduction_offset_eV": "The film's conduction edge less the substrate's.", "work_of_separation_J_per_m2": "The energy to part the interface into two relaxed slabs, with the film still strained.", "shortest_distance_across_A": "The shortest distance between an atom of the substrate and one of the film.", "interface_dipole_eV": "How far joining raises the film's levels against the substrate's, from where a common vacuum level puts them."}, "search": ["the learned potential PET-MAD, with D3's dispersion, relaxed 32 placings, and has a work of separation of 0.52 J/m² for this one", "SrTa₂O₆ ends, before relaxing and in one cell of its face, in O₂, O₃ at 0.4 Å, SrTa₂O at 1.0 Å, SrTa₂O at 1.4 Å", "GaSb ends, before relaxing and in one cell of its face, in GaSb, GaSb at 2.2 Å"], "other_endings": [], "bonding": "shortest distance across 1.95 Å (Ga–O, the film's atom first); contacts within 1.17 times their covalent radii and 0.7 Å of both atoms' shortest: Ga–O 2.4 per nm² at 1.95–2.04 Å, Sb–Ta 1.2 per nm² at 3.13 Å, Sb–Sr 1.2 per nm² at 3.29 Å", "structure": {"cell_A": [[7.622, 0.0, 0.0], [0.0, 11.004, 0.0], [0.0, 0.0, 56.0]], "symbols": "O O O O O Sr Ta Ta O O Ta Ta Sr O O O O O O O O O O Sr Ta Ta O O Ta Ta Sr O O O O O O O O O O Sr Ta Ta O O Ta Ta Sr O O O O O O O O O O Sr Ta Ta O O Ta Ta Sr O O O O O O O O O O Sr Ta Ta O O Ta Ta Sr O O O O O O O O O O Sr Ta Ta O O Ta Ta Sr O O O O O O O O O O Sr Ta Ta O O Ta Ta Sr O O O O O Ga Sb Ga Sb Ga Sb Ga Sb Ga Sb Ga Sb Ga Sb Ga Sb Ga Sb Ga Sb Ga Sb Ga Sb Ga Sb Ga Sb Ga Sb Ga Sb Ga Sb Ga Sb Ga Sb Ga Sb Ga Sb Ga Sb Ga Sb Ga Sb Ga Sb Ga Sb Ga Sb Ga Sb Ga Sb Ga Sb Ga Sb Ga Sb Ga Sb", "substrate_atoms": 126, "positions_from_the_learned_potential_A": [[7.49, 0.22, 6.82], [3.93, 0.22, 6.82], [1.91, 9.26, 7.13], [3.98, 3.35, 7.26], [7.45, 3.35, 7.26], [1.91, 5.9, 7.97], [0.06, 9.56, 7.79], [3.75, 9.56, 7.79], [1.9, 1.53, 8.15], [5.72, 9.22, 7.65], [7.61, 1.73, 8.04], [3.83, 1.73, 8.04], [5.72, 4.84, 8.25], [3.55, 7.7, 8.61], [0.26, 7.7, 8.61], [5.71, 1.45, 8.61], [0.22, 10.49, 9.33], [3.59, 10.49, 9.33], [0.26, 5.18, 9.51], [3.55, 5.18, 9.51], [5.72, 6.85, 9.96], [3.57, 2.3, 10.01], [0.24, 2.3, 10.01], [5.72, 10.75, 10.58], [7.58, 7.1, 10.5], [3.86, 7.09, 10.5], [5.72, 3.94, 10.61], [1.91, 7.1, 10.78], [0.03, 3.92, 10.97], [3.78, 3.92, 10.97], [1.9, 0.52, 10.9], [4.2, 8.65, 11.53], [7.24, 8.65, 11.53], [1.91, 4.04, 11.54], [7.39, 5.79, 11.96], [4.05, 5.79, 11.96], [7.36, 0.27, 12.33], [4.08, 0.27, 12.33], [1.91, 9.58, 12.77], [4.19, 3.16, 12.77], [7.24, 3.16, 12.77], [1.91, 5.94, 13.34], [0.03, 9.44, 13.34], [3.78, 9.44, 13.34], [1.91, 1.62, 13.37], [5.72, 9.39, 13.74], [7.59, 1.57, 13.77], [3.84, 1.57, 13.77], [5.72, 5.07, 13.77], [3.43, 7.84, 14.34], [0.38, 7.84, 14.34], [5.72, 1.43, 14.34], [0.26, 10.74, 14.78], [3.55, 10.74, 14.78], [0.26, 5.24, 15.14], [3.55, 5.24, 15.14], [5.72, 6.93, 15.57], [3.43, 2.34, 15.58], [0.38, 2.34, 15.58], [5.72, 10.57, 16.15], [7.59, 7.07, 16.15], [3.84, 7.07, 16.15], [5.72, 3.89, 16.18], [1.91, 7.12, 16.54], [0.03, 3.93, 16.57], [3.78, 3.93, 16.57], [1.91, 0.44, 16.57], [4.19, 8.66, 17.14], [7.24, 8.66, 17.14], [1.91, 4.07, 17.15], [7.36, 5.77, 17.58], [4.08, 5.77, 17.58], [7.36, 0.27, 17.94], [4.08, 0.27, 17.94], [1.91, 9.58, 18.37], [4.19, 3.16, 18.38], [7.24, 3.16, 18.38], [1.91, 5.94, 18.95], [0.03, 9.44, 18.95], [3.78, 9.44, 18.95], [1.91, 1.62, 18.98], [5.72, 9.39, 19.35], [7.59, 1.57, 19.38], [3.84, 1.57, 19.38], [5.72, 5.07, 19.38], [3.43, 7.84, 19.95], [0.38, 7.84, 19.95], [5.72, 1.43, 19.95], [0.26, 10.74, 20.39], [3.55, 10.74, 20.39], [0.25, 5.25, 20.75], [3.56, 5.25, 20.77], [5.71, 6.97, 21.24], [3.43, 2.34, 21.23], [0.39, 2.34, 21.21], [5.74, 10.51, 21.72], [7.61, 7.13, 21.76], [3.83, 7.08, 21.74], [5.71, 3.94, 21.92], [1.91, 7.11, 22.16], [0.07, 3.95, 22.15], [3.76, 3.94, 22.18], [1.88, 0.36, 22.14], [4.11, 8.68, 22.78], [7.33, 8.74, 22.75], [1.9, 4.14, 22.75], [7.38, 5.82, 23.21], [4.05, 5.82, 23.24], [7.34, 0.42, 23.53], [4.12, 0.36, 23.47], [1.93, 9.74, 24.09], [4.08, 3.24, 24.07], [7.33, 3.23, 24.01], [1.88, 6.01, 24.53], [0.05, 9.35, 24.65], [3.79, 9.31, 24.61], [1.95, 1.66, 24.83], [5.7, 9.35, 24.82], [7.55, 1.57, 24.95], [3.89, 1.51, 24.86], [5.76, 4.97, 24.77], [3.36, 7.83, 25.66], [0.45, 7.78, 25.39], [5.69, 1.72, 25.58], [0.16, 10.84, 26.05], [3.68, 10.81, 26.01], [1.02, 0.57, 48.44], [0.79, 3.13, 49.18], [1.91, 3.96, 46.91], [4.43, 3.01, 46.82], [5.75, 3.98, 44.7], [0.65, 3.03, 44.72], [1.93, 3.97, 42.57], [1.91, 6.69, 42.57], [5.74, 3.97, 40.44], [0.64, 3.02, 40.44], [1.93, 3.97, 38.31], [1.91, 6.69, 38.31], [5.74, 3.97, 36.18], [0.64, 3.02, 36.18], [1.93, 3.97, 34.05], [1.91, 6.69, 34.05], [5.76, 3.99, 31.96], [0.63, 3.02, 31.92], [1.89, 3.99, 29.78], [1.93, 6.68, 29.66], [6.04, 4.18, 28.34], [0.69, 3.14, 27.52], [3.56, 7.91, 48.44], [3.33, 10.46, 49.18], [4.45, 0.29, 46.91], [6.97, 10.34, 46.82], [0.67, 0.31, 44.7], [3.2, 10.37, 44.72], [4.47, 0.3, 42.57], [4.45, 3.02, 42.57], [0.66, 0.3, 40.44], [3.18, 10.36, 40.44], [4.47, 0.3, 38.31], [4.45, 3.02, 38.31], [0.66, 0.3, 36.18], [3.18, 10.36, 36.18], [4.47, 0.3, 34.05], [4.45, 3.02, 34.05], [0.66, 0.31, 31.93], [3.16, 10.32, 31.92], [4.59, 0.36, 29.93], [4.38, 3.0, 29.9], [0.67, 0.38, 27.84], [3.15, 10.36, 27.98], [6.1, 4.24, 48.44], [5.87, 6.8, 49.18], [6.99, 7.63, 46.91], [1.89, 6.67, 46.82], [3.21, 7.64, 44.7], [5.74, 6.7, 44.72], [7.01, 7.64, 42.57], [6.99, 10.36, 42.57], [3.2, 7.64, 40.44], [5.72, 6.69, 40.44], [7.01, 7.64, 38.31], [6.99, 10.36, 38.31], [3.2, 7.64, 36.18], [5.72, 6.69, 36.18], [7.01, 7.64, 34.05], [6.99, 10.36, 34.05], [3.2, 7.59, 31.87], [5.74, 6.69, 31.92], [7.04, 7.58, 29.79], [7.0, 10.3, 29.83], [3.51, 7.68, 27.69], [5.93, 6.67, 27.58]], "relaxed_positions_A": [[7.49, 0.22, 6.82], [3.93, 0.22, 6.82], [1.91, 9.26, 7.13], [3.98, 3.35, 7.26], [7.45, 3.35, 7.26], [1.91, 5.9, 7.97], [0.06, 9.56, 7.79], [3.75, 9.56, 7.79], [1.9, 1.53, 8.15], [5.72, 9.22, 7.65], [7.61, 1.73, 8.04], [3.83, 1.73, 8.04], [5.72, 4.84, 8.25], [3.55, 7.7, 8.61], [0.26, 7.7, 8.61], [5.71, 1.45, 8.61], [0.22, 10.49, 9.33], [3.59, 10.49, 9.33], [0.26, 5.18, 9.51], [3.55, 5.18, 9.51], [5.72, 6.85, 9.96], [3.57, 2.3, 10.01], [0.24, 2.3, 10.01], [5.72, 10.75, 10.58], [7.58, 7.1, 10.5], [3.86, 7.09, 10.5], [5.72, 3.94, 10.61], [1.91, 7.1, 10.78], [0.03, 3.92, 10.97], [3.78, 3.92, 10.97], [1.9, 0.52, 10.9], [4.2, 8.65, 11.53], [7.24, 8.65, 11.53], [1.91, 4.04, 11.54], [7.39, 5.79, 11.96], [4.05, 5.79, 11.96], [7.36, 0.27, 12.33], [4.08, 0.27, 12.33], [1.91, 9.58, 12.77], [4.19, 3.16, 12.77], [7.24, 3.16, 12.77], [1.91, 5.94, 13.34], [0.03, 9.44, 13.34], [3.78, 9.44, 13.34], [1.91, 1.62, 13.37], [5.72, 9.39, 13.74], [7.59, 1.57, 13.77], [3.84, 1.57, 13.77], [5.72, 5.07, 13.77], [3.43, 7.84, 14.34], [0.38, 7.84, 14.34], [5.72, 1.43, 14.34], [0.26, 10.74, 14.78], [3.55, 10.74, 14.78], [0.26, 5.24, 15.14], [3.55, 5.24, 15.14], [5.72, 6.93, 15.57], [3.43, 2.34, 15.58], [0.38, 2.34, 15.58], [5.72, 10.57, 16.15], [7.59, 7.07, 16.15], [3.84, 7.07, 16.15], [5.72, 3.89, 16.18], [1.91, 7.12, 16.54], [0.03, 3.93, 16.57], [3.78, 3.93, 16.57], [1.91, 0.44, 16.57], [4.19, 8.66, 17.14], [7.24, 8.66, 17.14], [1.91, 4.07, 17.15], [7.36, 5.77, 17.58], [4.08, 5.77, 17.58], [7.36, 0.27, 17.94], [4.08, 0.27, 17.94], [1.91, 9.58, 18.37], [4.19, 3.16, 18.38], [7.24, 3.16, 18.38], [1.91, 5.94, 18.95], [0.03, 9.44, 18.95], [3.78, 9.44, 18.95], [1.91, 1.62, 18.98], [5.72, 9.39, 19.35], [7.59, 1.57, 19.38], [3.84, 1.57, 19.38], [5.72, 5.07, 19.38], [3.43, 7.84, 19.95], [0.38, 7.84, 19.95], [5.72, 1.43, 19.95], [0.26, 10.74, 20.39], [3.55, 10.74, 20.39], [0.25, 5.25, 20.73], [3.57, 5.25, 20.76], [5.72, 6.97, 21.21], [3.42, 2.36, 21.18], [0.4, 2.34, 21.18], [5.73, 10.51, 21.76], [7.6, 7.11, 21.77], [3.84, 7.08, 21.77], [5.72, 3.9, 21.84], [1.9, 7.09, 22.16], [0.06, 3.94, 22.14], [3.77, 3.93, 22.19], [1.89, 0.38, 22.16], [4.1, 8.69, 22.75], [7.34, 8.73, 22.71], [1.9, 4.13, 22.73], [7.37, 5.79, 23.19], [4.07, 5.8, 23.23], [7.36, 0.42, 23.52], [4.11, 0.42, 23.39], [1.93, 9.68, 24.04], [4.09, 3.25, 24.04], [7.33, 3.22, 23.98], [1.88, 6.0, 24.55], [0.04, 9.34, 24.63], [3.78, 9.33, 24.65], [1.94, 1.69, 24.8], [5.72, 9.35, 24.74], [7.56, 1.56, 24.96], [3.88, 1.44, 24.87], [5.76, 4.94, 24.8], [3.4, 7.79, 25.62], [0.41, 7.76, 25.38], [5.7, 1.77, 25.58], [0.15, 10.8, 26.01], [3.69, 10.8, 25.89], [0.99, 0.43, 48.55], [0.75, 2.98, 49.3], [1.88, 3.81, 47.02], [4.39, 2.86, 46.94], [5.72, 3.83, 44.82], [0.62, 2.89, 44.83], [1.9, 3.82, 42.69], [1.88, 6.55, 42.69], [5.71, 3.82, 40.56], [0.61, 2.88, 40.56], [1.9, 3.82, 38.43], [1.88, 6.55, 38.43], [5.71, 3.82, 36.3], [0.61, 2.88, 36.3], [1.9, 3.82, 34.17], [1.88, 6.55, 34.17], [5.71, 3.84, 32.05], [0.59, 2.84, 32.03], [1.85, 3.89, 29.93], [1.94, 6.57, 29.72], [5.97, 4.0, 28.43], [0.66, 3.02, 27.63], [3.53, 7.76, 48.55], [3.29, 10.32, 49.3], [4.42, 0.14, 47.02], [6.93, 10.2, 46.94], [0.64, 0.16, 44.82], [3.16, 10.22, 44.83], [4.44, 0.16, 42.69], [4.42, 2.88, 42.69], [0.63, 0.16, 40.56], [3.15, 10.21, 40.56], [4.44, 0.16, 38.43], [4.42, 2.88, 38.43], [0.63, 0.16, 36.3], [3.15, 10.21, 36.3], [4.44, 0.16, 34.17], [4.42, 2.88, 34.17], [0.61, 0.11, 32.0], [3.14, 10.19, 32.11], [4.46, 0.13, 30.02], [4.31, 2.79, 29.98], [0.66, 0.28, 27.83], [2.65, 9.84, 28.69], [6.07, 4.09, 48.55], [5.83, 6.65, 49.3], [6.96, 7.48, 47.02], [1.85, 6.53, 46.94], [3.18, 7.5, 44.82], [5.7, 6.55, 44.83], [6.98, 7.49, 42.69], [6.96, 10.21, 42.69], [3.17, 7.49, 40.56], [5.69, 6.55, 40.56], [6.98, 7.49, 38.43], [6.96, 10.21, 38.43], [3.17, 7.49, 36.3], [5.69, 6.55, 36.3], [6.98, 7.49, 34.17], [6.96, 10.21, 34.17], [3.15, 7.46, 31.98], [5.7, 6.55, 32.02], [7.05, 7.49, 29.93], [6.91, 10.21, 29.86], [3.56, 7.64, 27.65], [5.94, 6.51, 27.69]], "largest_force_eV_per_A": 0.09}, "run_times": ["structure search with the learned potential PET-MAD and D3 (192 atoms): 403 s on 16 vCPUs (AMD EPYC).", "r²SCAN+rVV10 potentials and edges of a bulk crystal in our DFT code, 2 runs (2 to 36 atoms): 4 to 10 s each on 16 vCPUs (AMD EPYC).", "HSE06 band edges of a bulk crystal in our DFT code (36 atoms): 20 s on 60 vCPUs (AMD EPYC).", "HSE06 band edges of a bulk crystal in our DFT code (2 atoms): 8 s on 16 vCPUs (AMD EPYC).", "r²SCAN+rVV10 relaxation of a slab in our DFT code, 3 runs (66 to 192 atoms): 81 to 1,900 s each on 16 vCPUs (AMD EPYC).", "r²SCAN+rVV10 single point of a slab in our DFT code, 3 runs (66 to 192 atoms): 56 to 353 s each on 16 vCPUs (AMD EPYC)."]}